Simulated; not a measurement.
{"material": "R3c BiFeO₃(11-20) on P2₁/c Ca₃WO₆(010)", "family": "junctions of semiconductors and insulators", "design": {"substrate": "Ca3WO6", "film": "BiFeO3", "fit": 1}, "method": "One abrupt interface between two stoichiometric slabs in vacuum, at 0 K, with the film strained to the substrate. Indices are on the axes of each space group's standard setting. Each crystal was relaxed beforehand in r²SCAN+rVV10 in VASP. The learned potential PET-MAD ranked its faces and endings, and with D3 chose the arrangement, and but for magnetic metals and some other magnets set the film's thinning and inner displacements and each slab's far face, which DFT holds as they are. r²SCAN+rVV10 in our DFT code (PAW, 480 eV, dipole correction) relaxed up to 6 Å on each side of the interface, and the same atoms of each slab alone, for up to three pairs of endings. The values are those of the pair with the highest work of separation less the cost of its two cuts, which is the potential's less what the bare slabs gain in DFT. Band edges are those of the unstrained bulk crystals in HSE06, plus any spin–orbit shift from r²SCAN in VASP, lined up by the atoms' potentials in each slab's middle, and followed to the interface along any field there.", "check_against_measurements": {"summary": "The valence offsets were compared with published measurements on 103 pairs, whatever face was measured, and the conduction offsets on 40, many of them derived from measured gaps. They were 0.91 and 0.93 eV off (root mean square). Half of the valence offsets were within 0.38 eV, but 19 missed by over 1 eV, and the worst by 3.9 eV. Sorted afterwards, those with a face that is said to be made neutral by a partly filled plane, or with a warning of a field, did no better than predicting no change, and those with a gap of over 6 eV were about 1.2 eV off. The work and the dipole are unchecked. About a fifth of the library was added after this comparison: most of its magnets, ordered alloys and semimetals, every crystal of over 24 atoms, and those with Pr, Nd or a noble gas.", "properties": {"valence offset": {"bar": "missed, with a mean error in a change of 0.92 eV, against a bar of 0.35 and 1.76 for predicting no change", "least_change_taken_as_resolved": "0.95 eV"}, "conduction offset": {"bar": "missed, with a mean error in a change of 0.70 eV, against a bar of 0.35 and 1.42 for predicting no change", "least_change_taken_as_resolved": "0.95 eV"}}}, "known_limit": "Our DFT code often warns that a k-mesh, which is shifted off Γ, lacks the crystal's symmetry. For 107 bulk crystals with that warning, the HSE06 gaps were within 0.1 eV of VASP's. Its effect on the slabs is untested.", "warnings": ["HSE06 can miss a magnet's gap by over 1 eV. It makes those of iron(III)'s and chromium(III)'s oxides too wide, and those of manganese(II)'s compounds too narrow.", "Nothing tests how far the two crystals would react in time, or whether this interface could be grown. Other faces, endings or oxygen contents can give very different values."], "caution": "Some of these results are doubtful; see the notes after them.", "substrate": {"formula": "Ca3WO6", "space_group": "P2_1/c", "lattice_lengths_A": [5.518, 5.811, 9.664], "face": "(010)", "cells_in_the_ending": 1, "outer_planes_before_relaxing": "O₂, CaO at 1.0 Å, CaW at 1.3 Å, CaO at 1.6 Å", "on_the_relaxed_bare_face": "each element's outermost atom lies at a depth of 0.0 Å for O, 0.7 Å for Ca and 1.2 Å for W", "hse06_gap_eV": 4.62, "r2scan_rvv10_gap_without_spin_orbit_coupling_eV": 3.63, "spin_orbit_coupling_included": true, "bare_ionisation_energy_eV": 7.36, "bare_electron_affinity_eV": 2.74}, "film": {"formula": "BiFeO3", "space_group": "R3c", "lattice_lengths_A": [5.558, 5.558, 13.717], "face": "(11-20)", "cells_in_the_ending": 1, "outer_planes_before_relaxing": "O, O at 0.4 Å, O at 1.1 Å, Bi₂Fe₂ at 1.5 Å (the cut goes through a plane of O₃, and leaves it partly filled, with O)", "on_the_relaxed_bare_face": "each element's outermost atom lies at a depth of 0.0 Å for O, 1.1 Å for Bi and 1.4 Å for Fe", "space_group_note": "The group is that without the spins. The cell was relaxed in a magnetic order of lower symmetry.", "note": "The lattice lengths are the unstrained crystal's, and the bare levels the strained film's.", "hse06_gap_eV": 3.38, "r2scan_rvv10_gap_without_spin_orbit_coupling_eV": 1.89, "spin_orbit_coupling_included": false, "bare_ionisation_energy_eV": 7.3, "bare_electron_affinity_eV": 3.92}, "fit": "1 cell of BiFeO₃(11-20) on 1 of Ca₃WO₆(010), with [1-10-1] along [100], in 44.0 Å² and 140 atoms; the film is strained by +1.1% and −1.2% in the plane and −0.5% along its normal", "values": {"valence_offset_eV": 1.07, "conduction_offset_eV": -0.17, "work_of_separation_J_per_m2": 2.29, "shortest_distance_across_A": 1.87, "interface_dipole_eV": 1.0, "alignment": "straddling (type I), with the lower conduction edge in BiFeO₃ and the higher valence edge in BiFeO₃"}, "standard_errors": {"work_of_separation_J_per_m2": 0.02, "valence_offset_eV": 0.07, "conduction_offset_eV": 0.07, "interface_dipole_eV": 0.03, "shortest_distance_across_A": 0.04}, "definitions": {"valence_offset_eV": "The film's valence edge less the substrate's.", "conduction_offset_eV": "The film's conduction edge less the substrate's.", "work_of_separation_J_per_m2": "The energy to part the interface into two relaxed slabs, with the film still strained.", "shortest_distance_across_A": "The shortest distance between an atom of the substrate and one of the film.", "interface_dipole_eV": "How far joining raises the film's levels against the substrate's, from where a common vacuum level puts them.", "standard_errors": "Rough allowances for tied endings, a field in a slab, charge in r²SCAN's bands or a semimetal's gap on the k-mesh. They aren't statistical, and leave out the method's own error."}, "search": ["the learned potential PET-MAD, with D3's dispersion, relaxed 96 placings of 6 pairs of endings, and has a work of separation of 2.31 J/m² for this one", "Ca₃WO₆ ends, before relaxing and in one cell of its face, in O₂, CaO at 1.0 Å, CaW at 1.3 Å, CaO at 1.6 Å", "BiFeO₃ ends, before relaxing and in one cell of its face, in O, O at 0.4 Å, O at 1.1 Å, Bi₂Fe₂ at 1.5 Å (the cut goes through a plane of O₃, and leaves it partly filled, with O)", "the potential has no spin, and was given Ga in place of Fe"], "other_endings": ["in the same DFT with BiFeO₃ ending in O, O at 0.4 Å, O at 1.3 Å, Bi₂Fe₂ at 1.7 Å (the cut goes through a plane of O₂, and leaves it partly filled, with O), which ranks 0.02 J/m² behind: valence offset +1.20 eV, conduction offset −0.04 eV, dipole +1.06 eV and work of separation 2.26 J/m², with a bare ionisation energy of 7.22 eV for BiFeO₃ and O–W nearest across (its joined cell's furthest atom, of O, moved 0.96 Å)", "in the same DFT with Ca₃WO₆ ending in O, O at 0.6 Å, CaO at 1.3 Å, CaW at 1.6 Å (the cut goes through a plane of O₂, and leaves it partly filled, with O) and BiFeO₃ ending in O₂, O at 0.9 Å, Bi₂Fe₂ at 1.3 Å, O at 1.7 Å (the cut goes through a plane of O₃, and leaves it partly filled, with O₂), which ranks 0.08 J/m² behind: valence offset +1.30 eV, conduction offset +0.06 eV, dipole +0.19 eV and work of separation 2.21 J/m², with a bare ionisation energy of 7.42 eV for Ca₃WO₆, a bare ionisation energy of 6.31 eV for BiFeO₃ and Fe–O nearest across (its joined cell's furthest atom, of O, moved 2.89 Å; less sure, for a rearranged joined cell and a rearranged bare slab)", "another pair of endings ties with the first, in this ranking or in the potential's alone, so its values could have come first"], "bonding": "shortest distance across 1.87 Å (Fe–O, the film's atom first); contacts within 1.17 times their covalent radii and 0.7 Å of both atoms' shortest: Fe–O 4.5 per nm² at 1.87–2.09 Å, O–W 2.3 per nm² at 1.98 Å, O–Ca 9.1 per nm² at 2.20–2.61 Å, Bi–O 2.3 per nm² at 2.37 Å", "magnetism": ["bulk BiFeO₃ is antiferromagnetic, with 4.0 µB on Fe, which came lowest from 6 collinear starts in VASP's r²SCAN before it was relaxed, by 89 meV for each magnetic atom; longer and non-collinear orders weren't tried, and the real crystal's may differ", "in our DFT code's spheres, which differ from VASP's, its magnetic atoms nearest the interface have 3.7 µB on Fe, against 3.5 to 3.7 µB on Fe at the bare face; inside the slab they have 3.7 µB on Fe", "BiFeO₃'s cells are counted as magnetic ones, and its slab's moments needn't cancel", "BiFeO₃'s edges leave out spin–orbit coupling", "with spins started as in the bulk, the joined cell has 0.0 µB, and its parts 0.0"], "moments_of_the_structures_atoms_bohr_magnetons": [-0.0, -0.0, -0.0, -0.0, 0.0, -0.0, -0.0, -0.0, -0.0, -0.0, -0.0, -0.0, 0.0, -0.0, -0.0, 0.0, -0.0, 0.0, 0.0, -0.0, 0.0, -0.0, 0.0, 0.0, 0.0, 0.0, 0.0, -0.0, -0.0, 0.0, -0.0, 0.0, -0.0, -0.0, -0.0, 0.0, -0.0, -0.0, 0.0, -0.0, 0.0, -0.0, 0.0, 0.0, 0.0, -0.0, -0.0, 0.0, -0.0, 0.0, -0.0, 0.0, -0.0, 0.0, -0.0, 0.0, -0.0, -0.0, 0.0, -0.0, 0.0, -0.01, 0.0, -0.0, 0.01, -0.0, -0.0, 0.0, -0.08, 0.19, -0.19, 0.09, -0.07, 0.0, -0.0, 3.61, -3.49, 0.12, -0.01, 0.07, 0.04, -0.05, -0.09, -0.0, 0.0, 3.69, -3.69, 0.06, 0.04, 0.05, -0.08, -0.05, -0.07, -0.0, 0.0, 3.72, -3.73, 0.07, 0.06, 0.06, -0.05, -0.06, -0.07, -0.0, 0.0, 3.73, -3.73, 0.07, 0.06, 0.05, -0.06, -0.05, -0.07, -0.0, 0.0, 3.72, -3.73, 0.07, 0.06, 0.05, -0.07, -0.04, -0.07, -0.0, -0.0, 3.73, -3.72, 0.08, 0.04, 0.01, -0.09, -0.06, -0.1, 0.0, -0.0, 3.7, -3.73, 0.04, -0.05, 0.11], "structure": {"cell_A": [[5.518, 0.0, 0.0], [-0.049, 7.967, 0.0], [0.0, 0.0, 53.76]], "symbols": "O O Ca O Ca W O Ca O O O O Ca O Ca W O Ca O O O O Ca O Ca W O Ca O O O O Ca O Ca W O Ca O O O O Ca O Ca W O Ca O O O O Ca O Ca W O Ca O O O O Ca O Ca W O Ca O O O O O Bi Bi Fe Fe O O O O O O Bi Bi Fe Fe O O O O O O Bi Bi Fe Fe O O O O O O Bi Bi Fe Fe O O O O O O Bi Bi Fe Fe O O O O O O Bi Bi Fe Fe O O O O O O Bi Bi Fe Fe O O O", "substrate_atoms": 70, "positions_from_the_learned_potential_A": [[0.61, 3.94, 7.37], [1.23, 0.2, 7.46], [0.15, 5.95, 8.1], [3.31, 1.77, 7.91], [2.67, 3.96, 8.05], [2.68, 0.15, 8.56], [2.41, 6.21, 8.54], [-0.0, 2.08, 8.36], [4.42, 7.69, 9.09], [4.51, 4.57, 9.65], [1.94, 0.57, 10.14], [1.61, 3.69, 10.17], [2.81, 5.79, 10.89], [4.9, 2.21, 10.79], [5.45, 0.04, 11.18], [-0.0, 3.99, 11.14], [0.58, 5.82, 11.46], [2.71, 2.2, 11.61], [3.95, 4.34, 12.25], [3.63, 7.4, 12.49], [0.9, 3.42, 12.79], [1.19, 0.4, 13.07], [5.39, 6.02, 13.74], [3.39, 1.79, 13.78], [2.73, 3.98, 14.09], [2.76, 0.0, 14.09], [2.08, 6.17, 14.4], [0.08, 1.94, 14.44], [4.28, 7.56, 15.1], [4.57, 4.55, 15.39], [1.84, 0.57, 15.69], [1.55, 3.58, 15.98], [2.81, 5.93, 16.65], [4.87, 2.19, 16.68], [0.0, 0.0, 16.99], [-0.02, 3.98, 16.99], [0.6, 5.78, 17.31], [2.65, 2.04, 17.34], [3.92, 4.39, 18.01], [3.63, 7.4, 18.3], [0.9, 3.42, 18.6], [1.19, 0.4, 18.88], [5.39, 6.02, 19.55], [3.39, 1.79, 19.59], [2.73, 3.98, 19.9], [2.76, 0.0, 19.9], [2.08, 6.17, 20.21], [0.08, 1.94, 20.25], [4.28, 7.56, 20.92], [4.57, 4.55, 21.2], [1.85, 0.55, 21.52], [1.52, 3.61, 21.76], [2.81, 5.9, 22.45], [4.86, 2.15, 22.45], [-0.03, 7.93, 22.8], [5.48, 3.97, 22.82], [0.61, 5.73, 23.25], [2.66, 2.09, 23.05], [3.86, 4.32, 23.75], [3.7, 7.36, 24.15], [0.85, 3.27, 24.35], [1.17, 0.27, 24.73], [-0.0, 6.2, 25.63], [3.28, 1.78, 25.31], [2.66, 3.97, 25.61], [2.73, 7.96, 25.65], [2.32, 6.13, 26.01], [5.47, 1.95, 26.11], [4.32, 7.89, 26.84], [4.05, 3.67, 27.34], [0.83, 7.39, 46.39], [1.65, 4.1, 46.03], [0.25, 2.01, 45.41], [2.51, 2.27, 45.15], [2.18, 6.15, 45.39], [0.16, 3.84, 44.78], [0.17, 0.23, 44.91], [0.29, 5.68, 44.45], [1.83, 0.21, 43.92], [4.1, 3.44, 43.82], [1.5, 3.3, 43.47], [4.51, 7.96, 43.45], [3.03, 5.85, 42.63], [5.25, 6.1, 42.26], [5.28, 2.02, 42.16], [2.76, 7.9, 42.32], [2.84, 3.96, 42.29], [3.09, 1.81, 41.85], [4.55, 3.95, 41.18], [1.38, 7.52, 41.01], [4.14, 7.52, 40.8], [1.8, 3.98, 40.65], [0.31, 1.87, 39.9], [2.56, 2.16, 39.55], [2.54, 6.15, 39.52], [0.06, 3.95, 39.53], [0.03, 7.94, 39.54], [0.28, 5.85, 39.17], [1.78, 7.96, 38.42], [4.16, 3.53, 38.28], [1.4, 3.53, 38.03], [4.54, 7.96, 37.89], [3.04, 5.85, 37.14], [5.29, 6.15, 36.79], [5.32, 2.17, 36.76], [2.79, 7.94, 36.77], [2.82, 3.95, 36.78], [3.06, 1.87, 36.41], [4.56, 3.97, 35.66], [1.38, 7.52, 35.51], [4.14, 7.52, 35.27], [1.8, 3.98, 35.12], [0.31, 1.87, 34.37], [2.56, 2.16, 34.02], [2.54, 6.15, 34.0], [0.06, 3.95, 34.0], [0.03, 7.94, 34.02], [0.28, 5.85, 33.64], [1.78, 7.96, 32.89], [4.17, 3.54, 32.76], [1.41, 3.52, 32.55], [4.58, 0.0, 32.38], [3.05, 5.85, 31.65], [5.3, 6.11, 31.31], [5.31, 2.13, 31.22], [2.81, 7.93, 31.25], [2.83, 3.96, 31.34], [3.06, 1.87, 30.97], [4.56, 4.02, 30.17], [1.43, 7.45, 29.95], [4.13, 7.41, 29.8], [1.82, 4.12, 29.71], [0.13, 1.77, 28.92], [2.55, 2.29, 28.53], [2.47, 6.04, 28.56], [5.46, 4.04, 28.48], [-0.02, 7.88, 28.54], [0.29, 5.94, 28.08], [1.68, 0.33, 27.27], [1.25, 3.46, 27.23]], "relaxed_positions_A": [[0.61, 3.94, 7.37], [1.23, 0.2, 7.46], [0.15, 5.95, 8.1], [3.31, 1.77, 7.91], [2.67, 3.96, 8.05], [2.68, 0.15, 8.56], [2.41, 6.21, 8.54], [-0.0, 2.08, 8.36], [4.42, 7.69, 9.09], [4.51, 4.57, 9.65], [1.94, 0.57, 10.14], [1.61, 3.69, 10.17], [2.81, 5.79, 10.89], [4.9, 2.21, 10.79], [5.45, 0.04, 11.18], [-0.0, 3.99, 11.14], [0.58, 5.82, 11.46], [2.71, 2.2, 11.61], [3.95, 4.34, 12.25], [3.63, 7.4, 12.49], [0.9, 3.42, 12.79], [1.19, 0.4, 13.07], [5.39, 6.02, 13.74], [3.39, 1.79, 13.78], [2.73, 3.98, 14.09], [2.76, 0.0, 14.09], [2.08, 6.17, 14.4], [0.08, 1.94, 14.44], [4.28, 7.56, 15.1], [4.57, 4.55, 15.39], [1.84, 0.57, 15.69], [1.55, 3.58, 15.98], [2.81, 5.93, 16.65], [4.87, 2.19, 16.68], [0.0, 0.0, 16.99], [-0.02, 3.98, 16.99], [0.6, 5.78, 17.31], [2.65, 2.04, 17.34], [3.92, 4.39, 18.01], [3.63, 7.4, 18.3], [0.9, 3.42, 18.6], [1.19, 0.4, 18.88], [5.39, 6.02, 19.55], [3.39, 1.79, 19.59], [2.73, 3.98, 19.9], [2.76, 0.0, 19.9], [2.08, 6.17, 20.21], [0.08, 1.94, 20.25], [4.28, 7.56, 20.92], [4.57, 4.55, 21.2], [1.84, 0.55, 21.51], [1.52, 3.61, 21.74], [2.81, 5.89, 22.44], [4.87, 2.15, 22.44], [-0.04, 7.93, 22.8], [5.48, 3.96, 22.82], [0.62, 5.72, 23.25], [2.67, 2.1, 23.03], [3.86, 4.3, 23.74], [3.7, 7.33, 24.14], [0.86, 3.26, 24.33], [1.16, 0.26, 24.73], [0.0, 6.2, 25.64], [3.3, 1.77, 25.26], [2.67, 3.97, 25.6], [2.74, 7.97, 25.64], [2.32, 6.13, 26.03], [5.49, 1.93, 26.08], [4.32, 7.89, 26.82], [4.06, 3.63, 27.33], [0.81, 7.41, 46.47], [1.64, 4.12, 46.11], [0.23, 2.03, 45.49], [2.5, 2.28, 45.24], [2.16, 6.17, 45.48], [0.14, 3.86, 44.86], [0.15, 0.24, 44.99], [0.27, 5.7, 44.54], [1.81, 0.22, 44.0], [4.08, 3.45, 43.9], [1.48, 3.31, 43.56], [4.49, 7.98, 43.54], [3.01, 5.86, 42.72], [5.23, 6.12, 42.35], [5.27, 2.04, 42.24], [2.74, 7.91, 42.4], [2.83, 3.98, 42.37], [3.08, 1.83, 41.94], [4.54, 3.96, 41.26], [1.37, 7.54, 41.1], [4.12, 7.53, 40.88], [1.79, 3.99, 40.74], [0.29, 1.88, 39.99], [2.54, 2.18, 39.64], [2.52, 6.17, 39.61], [0.04, 3.97, 39.62], [0.02, 7.95, 39.63], [0.26, 5.87, 39.26], [1.76, 7.97, 38.51], [4.15, 3.55, 38.36], [1.39, 3.55, 38.12], [4.52, 7.98, 37.97], [3.02, 5.87, 37.23], [5.28, 6.16, 36.87], [5.3, 2.18, 36.85], [2.78, 7.95, 36.85], [2.8, 3.97, 36.87], [3.05, 1.88, 36.49], [4.55, 3.99, 35.74], [1.36, 7.53, 35.6], [4.12, 7.53, 35.35], [1.79, 3.99, 35.21], [0.29, 1.88, 34.46], [2.54, 2.18, 34.11], [2.52, 6.17, 34.08], [0.04, 3.97, 34.09], [0.02, 7.95, 34.1], [0.26, 5.87, 33.73], [1.76, 7.97, 32.98], [4.15, 3.52, 32.84], [1.4, 3.52, 32.59], [4.58, 0.04, 32.42], [3.04, 5.87, 31.74], [5.27, 6.13, 31.37], [5.28, 2.16, 31.29], [2.78, 7.95, 31.3], [2.81, 3.97, 31.38], [3.04, 1.88, 31.0], [4.56, 4.05, 30.23], [1.41, 7.43, 29.96], [4.13, 7.41, 29.83], [1.8, 4.15, 29.69], [0.16, 1.81, 28.98], [2.54, 2.27, 28.53], [2.44, 6.02, 28.56], [5.47, 4.01, 28.5], [-0.05, 7.89, 28.57], [0.29, 5.91, 28.05], [1.72, 0.39, 27.26], [1.28, 3.39, 27.2]], "largest_force_eV_per_A": 0.054}, "notes_on_the_results": {"warnings": ["BiFeO₃'s bare levels, and so the dipole, are those of its partly filled plane, and may be far from a real surface's. So may the line-up, where the crystals hardly bond."]}, "run_times": ["structure search with the learned potential PET-MAD and D3 (140 atoms): 791 s on 16 vCPUs (AMD EPYC).", "r²SCAN+rVV10 potentials and edges of a bulk crystal in our DFT code, 2 runs (10 to 20 atoms): 10 to 40 s each on 16 vCPUs (AMD EPYC, Intel Xeon).", "HSE06 band edges of a bulk crystal in our DFT code (20 atoms): 14 s on 60 vCPUs (Intel Xeon).", "HSE06 band edges of a bulk crystal in our DFT code (10 atoms): 28 s on 16 vCPUs (AMD EPYC).", "r²SCAN+rVV10 relaxation of a slab in our DFT code, 8 runs (70 to 140 atoms): 47 to 2,563 s each on 16 vCPUs (AMD EPYC, Intel Xeon).", "r²SCAN+rVV10 single point of a slab in our DFT code, 3 runs (140 atoms): 192 to 345 s each on 60 vCPUs (Intel Xeon).", "r²SCAN+rVV10 single point of a slab in our DFT code, 5 runs (70 atoms): 47 to 190 s each on 16 vCPUs (Intel Xeon)."]}